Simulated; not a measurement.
{"material": "C2/m Ni₃Sn₄(100) on Pnma Sr₂Ge(001)", "family": "metals on semiconductors and insulators", "design": {"substrate": "Sr2Ge", "film": "Ni3Sn4", "fit": 1}, "method": "One abrupt interface between two stoichiometric slabs in vacuum, at 0 K, with the film strained to the substrate. Indices are on the axes of each space group's standard setting. Each crystal was relaxed beforehand in r²SCAN+rVV10 in VASP. The learned potential PET-MAD ranked its faces and endings, and with D3 chose the arrangement, and but for magnetic metals and some other magnets set the film's thinning and inner displacements and each slab's far face, which DFT holds as they are. r²SCAN+rVV10 in our DFT code (PAW, 480 eV, dipole correction) relaxed up to 6 Å on each side of the interface, and the same atoms of each slab alone, for up to three pairs of endings. The values are those of the pair with the highest work of separation less the cost of its two cuts, which is the potential's less what the bare slabs gain in DFT. That pair's bare film is then compared, by its shape, with a table, made once beforehand, of the substrates that this library's calculations relaxed for the same cut of its face. Here the most like of them lies clearly above the lowest in a cell that tiles this one, of those with no more paired anions. So the film is also started from that lowest slab, strained to fit, and relaxed and run in the same way as the search's. It ends 0.41 J/m² lower, so the work of separation, the film's bare levels and the dipole are that film's. Band edges are those of the unstrained bulk crystals in HSE06, plus any spin–orbit shift, lined up by the atoms' potentials in each slab's middle, and followed to the interface along any field there. The spin–orbit shifts of Sr₂Ge are from r²SCAN in VASP.", "check_against_measurements": {"summary": "The barriers were compared with published measurements on 249 pairs, whatever face was measured and with a pair's two barriers related by its measured gap, and were 0.45 eV off for electrons and 0.53 for holes (root mean square), with the largest misses on wide gaps. Their differences between two substrates under one metal beat predicting none, though for electrons only narrowly without the gaps of over 5 eV, but those between two metals on one substrate didn't: they were 0.44 eV off against 0.38, though 70% of those measured at 0.2 eV or more had the right sign. The works were compared with those of 62 pairs, mostly from liquid drops on ceramics or glass and then raised by 28% (the median by which the solid metals' calculated surface energies exceed their liquids' measured surface tensions), and were 0.76 J/m² too high on average, most of all on nitrides, SiC and diamond, and their differences were worse than predicting none (1.04 against 0.54 J/m²). The dipole is unchecked. Where two metals' barriers were calculated to differ by 0.65 eV or more, the measured difference was typically a third of that, so a ranking of metals is the calculation's, and may not hold in real contacts. The 25 electron barriers that were calculated at 0.6 eV or less, with 1.5 eV or more for holes, were 0.5 eV too low on average. About a fifth of the library was added after this comparison: most of its magnets, ordered alloys and semimetals, every crystal of over 24 atoms, and those with Pr, Nd or a noble gas. Eleven electron barriers with those metals, seven of them Cr's, were then 0.77 eV off, or 0.43 without Cr on BN, which was 2.2 eV too low. Three more were stopped unfinished.", "properties": {"electron barrier": {"bar": "missed, with an error in a change of substrate of 0.63 eV, against a bar of 0.40 and 1.31 for predicting no change", "least_change_taken_as_resolved": "0.65 eV"}, "hole barrier": {"bar": "missed, with an error in a change of substrate of 0.80 eV, against a bar of 0.40 and 1.71 for predicting no change", "least_change_taken_as_resolved": "0.8 eV"}}, "failed": {"a barrier's change between two metals on one substrate": "an error of 0.44 eV, against a bar of 0.40 and 0.38 for predicting no change", "work of separation": "an error in a change of 1.04 J/m², against a bar of 0.45 and 0.54 for predicting no change"}}, "known_limit": "Against measurements of liquid metals on crystals with a gap, this method's works of separation did worse than predicting no change. They are those of ideal, clean faces, and can be many times the measured ones, above all on diamond, SiC and nitrides.", "warnings": ["Nothing tests how far the two crystals would react in time, or whether this interface could be grown. Other faces, endings or oxygen contents can give very different values."], "caution": "Some of these results are doubtful; see the notes after them.", "substrate": {"formula": "Sr2Ge", "space_group": "Pnma", "lattice_lengths_A": [8.11, 5.14, 9.569], "face": "(001)", "cells_in_the_ending": 1, "outer_planes_before_relaxing": "Sr, SrGe at 0.8 Å, SrGe at 2.5 Å", "on_the_relaxed_bare_face": "each element's outermost atom lies at a depth of 0.0 Å for Sr and 0.8 Å for Ge", "hse06_gap_eV": 0.78, "r2scan_rvv10_gap_without_spin_orbit_coupling_eV": 0.64, "spin_orbit_coupling_included": true, "bare_ionisation_energy_eV": 2.68, "bare_electron_affinity_eV": 1.9}, "film": {"formula": "Ni3Sn4", "space_group": "C2/m", "lattice_lengths_A": [12.135, 4.041, 5.201], "face": "(100)", "cells_in_the_ending": 1, "outer_planes_before_relaxing": "Ni, Sn at 0.8 Å, Sn at 2.0 Å, Ni at 2.5 Å", "on_the_relaxed_bare_face": "each element's outermost atom lies at a depth of 0.0 Å for Ni and 0.5 Å for Sn", "note": "The lattice lengths are the unstrained crystal's, and the bare levels the strained film's.", "bare_work_function_eV": 4.37}, "fit": "2 cells of Ni₃Sn₄(100) on 1 of Sr₂Ge(001), with [001] along [010], in 41.7 Å² and 58 atoms; the film is strained by +0.4% and −1.2% in the plane and +0.5% along its normal", "values": {"electron_barrier_eV": 0.47, "hole_barrier_eV": 0.31, "work_of_separation_J_per_m2": 1.35, "shortest_distance_across_A": 2.36, "interface_dipole_eV": 2.0}, "standard_errors": {"electron_barrier_eV": 0.12, "hole_barrier_eV": 0.12, "work_of_separation_J_per_m2": 0.14, "shortest_distance_across_A": 0.17, "interface_dipole_eV": 0.11}, "definitions": {"electron_barrier_eV": "The substrate's conduction edge less the Fermi level.", "hole_barrier_eV": "The Fermi level less the substrate's valence edge.", "work_of_separation_J_per_m2": "The energy to part the interface into two relaxed slabs, with the film still strained.", "shortest_distance_across_A": "The shortest distance between an atom of the substrate and one of the film.", "interface_dipole_eV": "How far joining raises the film's levels against the substrate's, from where a common vacuum level puts them.", "standard_errors": "Rough allowances for tied endings or joined cells, a field in a slab, charge in r²SCAN's bands or a semimetal's gap on the k-mesh. They aren't statistical, and leave out the method's own error."}, "search": ["the learned potential PET-MAD, with D3's dispersion, relaxed 48 placings of 3 pairs of endings, and has a work of separation of 1.88 J/m² for this one, against its own bare slabs", "Sr₂Ge ends, before relaxing and in one cell of its face, in Sr, SrGe at 0.8 Å, SrGe at 2.5 Å", "Ni₃Sn₄ ends, before relaxing and in one cell of its face, in Ni, Sn at 0.8 Å, Sn at 2.0 Å, Ni at 2.5 Å"], "other_endings": ["with Ni₃Sn₄ ending in Sn, Ni at 0.5 Å, Ni at 1.3 Å, Sn at 1.8 Å, the search's own cells rank 0.02 J/m² behind in the same DFT, and that pair was taken no further", "with Ni₃Sn₄ ending in Sn, Ni at 0.8 Å, Sn at 1.7 Å, Sn at 2.9 Å, the search's own cells rank 0.13 J/m² behind in the same DFT, and that pair was taken no further", "another pair of endings ties with the first, in this ranking or in the potential's alone, so its values could have come first"], "bonding": "shortest distance across 2.36 Å (Ni–Ge, the film's atom first); contacts within 1.17 times their covalent radii and 0.7 Å of both atoms' shortest: Ni–Ge 4.8 per nm² at 2.36–2.72 Å, Ni–Sr 9.6 per nm² at 2.90–3.38 Å, Sn–Sr 9.6 per nm² at 3.25–3.58 Å", "structure": {"cell_A": [[5.14, 0.0, 0.0], [0.0, 8.11, 0.0], [0.0, 0.0, 48.0]], "symbols": "Sr Ge Sr Sr Ge Sr Sr Ge Sr Sr Ge Sr Sr Ge Sr Sr Ge Sr Sr Ge Sr Sr Ge Sr Sr Ge Sr Sr Ge Sr Sn Sn Ni Ni Sn Sn Ni Sn Sn Ni Ni Sn Sn Ni Sn Sn Ni Ni Sn Sn Ni Sn Sn Ni Ni Sn Sn Ni", "substrate_atoms": 30, "positions_from_the_learned_potential_A": [[3.86, 3.68, 6.79], [1.28, 2.04, 7.59], [1.28, 7.03, 7.44], [3.85, 1.11, 9.19], [3.85, 6.03, 9.23], [1.28, 3.96, 10.04], [1.29, 7.96, 11.48], [3.86, 2.06, 12.18], [3.86, 5.29, 12.4], [1.29, 2.82, 13.91], [1.29, 6.05, 14.13], [3.86, 0.15, 14.83], [3.86, 4.21, 16.27], [1.29, 2.0, 16.97], [1.29, 6.88, 17.19], [3.86, 1.23, 18.69], [3.86, 6.11, 18.92], [1.29, 3.9, 19.62], [1.29, 7.96, 21.05], [3.86, 2.06, 21.75], [3.86, 5.29, 21.97], [1.29, 2.82, 23.48], [1.29, 6.05, 23.7], [3.85, 0.13, 24.39], [3.89, 4.11, 25.83], [1.28, 1.86, 26.42], [1.29, 6.87, 26.89], [3.81, 1.17, 28.28], [3.87, 5.8, 28.59], [1.36, 3.79, 28.98], [4.43, 1.66, 41.21], [2.23, 7.74, 40.26], [4.85, 7.74, 39.49], [3.35, 1.66, 38.74], [0.81, 1.66, 38.3], [3.63, 7.74, 37.13], [2.28, 1.66, 36.25], [0.9, 3.67, 35.39], [3.76, 1.66, 34.25], [1.21, 1.66, 33.64], [4.88, 3.66, 32.99], [2.3, 7.82, 32.25], [5.03, 1.63, 31.24], [3.9, 7.36, 30.41], [4.43, 5.72, 41.21], [2.23, 3.69, 40.26], [4.85, 3.69, 39.49], [3.35, 5.72, 38.74], [0.81, 5.72, 38.3], [3.63, 3.69, 37.13], [2.28, 5.71, 36.25], [0.9, 7.76, 35.39], [3.76, 5.72, 34.23], [1.23, 5.72, 33.81], [4.85, 7.76, 32.97], [2.35, 3.64, 32.3], [0.24, 5.73, 31.45], [3.96, 3.97, 30.37]], "relaxed_positions_A": [[3.86, 3.68, 6.79], [1.28, 2.04, 7.59], [1.28, 7.03, 7.44], [3.85, 1.11, 9.19], [3.85, 6.03, 9.23], [1.28, 3.96, 10.04], [1.29, 7.96, 11.48], [3.86, 2.06, 12.18], [3.86, 5.29, 12.4], [1.29, 2.82, 13.91], [1.29, 6.05, 14.13], [3.86, 0.15, 14.83], [3.86, 4.21, 16.27], [1.29, 2.0, 16.97], [1.29, 6.88, 17.19], [3.86, 1.23, 18.69], [3.86, 6.11, 18.92], [1.29, 3.9, 19.62], [1.29, 7.96, 21.05], [3.86, 2.06, 21.75], [3.86, 5.29, 21.97], [1.29, 2.82, 23.48], [1.29, 6.05, 23.7], [3.86, 0.16, 24.37], [3.89, 4.16, 25.81], [1.28, 1.92, 26.43], [1.29, 6.93, 26.88], [3.79, 1.24, 28.31], [3.89, 5.84, 28.61], [1.37, 3.91, 28.95], [4.41, 1.62, 41.25], [2.21, 7.7, 40.31], [4.84, 7.7, 39.54], [3.33, 1.62, 38.79], [0.79, 1.62, 38.34], [3.61, 7.7, 37.17], [2.26, 1.62, 36.29], [0.88, 3.63, 35.42], [3.73, 1.61, 34.26], [1.19, 1.61, 33.69], [4.86, 3.62, 33.05], [2.28, 7.75, 32.29], [5.09, 1.59, 31.27], [3.88, 7.35, 30.42], [4.41, 5.68, 41.25], [2.21, 3.65, 40.31], [4.84, 3.65, 39.54], [3.33, 5.68, 38.79], [0.79, 5.67, 38.34], [3.61, 3.65, 37.17], [2.26, 5.67, 36.29], [0.86, 7.72, 35.43], [3.73, 5.67, 34.25], [1.21, 5.69, 33.83], [4.83, 7.72, 33.0], [2.31, 3.58, 32.3], [0.18, 5.67, 31.49], [3.99, 3.84, 30.45]], "largest_force_eV_per_A": 0.015}, "notes_on_the_results": {"warnings": ["Alone, the slab of Ni₃Sn₄ has rearranged, moving an atom of Ni by 2.5 Å. Its bare levels are that slab's, and the work is measured against it.", "The joined cell is the search's own, and wasn't started again from the lower bare film, so it may not be the lowest. A lower one would have a higher work, and could have another line-up and dipole.", "The comparison with measurements had each search's own bare slabs and joined cell, so it doesn't test a work that is found this way."]}, "run_times": ["structure search with the learned potential PET-MAD and D3 (58 atoms): 144 s on 16 vCPUs (AMD EPYC).", "r²SCAN+rVV10 potentials and edges of a bulk crystal in our DFT code (12 atoms): 7 s on 16 vCPUs (AMD EPYC).", "HSE06 band edges of a bulk crystal in our DFT code (12 atoms): 15 s on 16 vCPUs (Intel Xeon).", "r²SCAN+rVV10 relaxation of a slab in our DFT code, 7 runs (28 to 58 atoms): 34 to 165 s each on 16 vCPUs (AMD EPYC, Intel Xeon).", "r²SCAN+rVV10 single point of a slab in our DFT code, 7 runs (28 to 58 atoms): 18 to 376 s each on 16 vCPUs (AMD EPYC, Intel Xeon).", "r²SCAN+rVV10 relaxation of the film that starts from the table's slab in our DFT code (28 atoms): 184 s on 16 vCPUs (Intel Xeon).", "r²SCAN+rVV10 single point of the film that starts from the table's slab in our DFT code (28 atoms): 39 s on 16 vCPUs (Intel Xeon).", "HSE06 band edges of Sr₂Ge, at listed points and over the zone, in our DFT code (12 atoms): 17 s on 16 vCPUs (AMD EPYC)."]}